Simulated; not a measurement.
{"series": "Substitutional Ag at the 1/2⟨111⟩ 71° mixed dislocation in bcc elements", "what_changes": "the host", "about": "These values are gathered from the members' own records, and the series may have further members that aren't given here. A pair of members is compared in the methods that have both. The methods disagree on it if two put it in opposite orders, each by more than any stated margin, and it's otherwise too close to tell if one is within that margin. Signs are counted likewise. A percentage is null where the mean size is within the margin. Agreement between methods doesn't show that they're right.", "quantities": [{"quantity": "the binding energy at the best place found, in eV (positive for attraction)", "methods_and_checks": ["Plane-wave PAW DFT, on periodic arrays of dislocations 1 to 4 nm apart. PBEsol relaxed the structures, or RPBE those of Fe, Co and Ni, and the other methods are single points. This kind of calculation narrowly missed its check against measurements. r²SCAN gave 9 of 13 bindings within a factor of 1.5 (median error 18%), while H in Al, N in Fe, O in Ta and Ag in Al were 36 to 70% too weak. Differences between like cases had 13 of 16 signs right, but a median error of 53%, where 50% was allowed. That covers only the hosts Al, Fe, Ni, Cu, Ag, Ta and W."], "members": [{"member": "Nb", "note": "Its record lists doubts.", "PBEsol": 0.01, "r²SCAN": 0.01, "RPBE": 0.01}, {"member": "Mo", "PBEsol": 0.86, "r²SCAN": 0.95, "RPBE": 0.91}, {"member": "Ta", "PBEsol": 0.16, "r²SCAN": 0.22, "RPBE": 0.19}, {"member": "W", "PBEsol": 1.07, "r²SCAN": 1.12, "RPBE": 1.07}], "agreement": {"margin": 0.03, "all methods": {"on_each_member's_sign": {"agree": 3, "disagree": 0, "too_close_to_tell": 1}, "on_each_pair's_order": {"agree": 6, "disagree": 0}}, "r²SCAN against PBEsol": {"on_each_member's_sign": {"agree": 3, "disagree": 0, "too_close_to_tell": 1}, "on_each_pair's_order": {"agree": 6, "disagree": 0}, "mean_difference": 0.05, "mean_absolute_difference_as_percent_of_the_mean_size": 9.5, "mean_absolute_difference_in_changes_between_members_as_percent_of_their_mean_size": 7.2}, "RPBE against PBEsol": {"on_each_member's_sign": {"agree": 3, "disagree": 0, "too_close_to_tell": 1}, "on_each_pair's_order": {"agree": 6, "disagree": 0}, "mean_difference": 0.02, "mean_absolute_difference_as_percent_of_the_mean_size": 3.8, "mean_absolute_difference_in_changes_between_members_as_percent_of_their_mean_size": 4.6}}}]}